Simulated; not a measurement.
{"material": "amorphous Al₄₂Si₃₆Y₁₅Ti₇ oxynitride with 31% N", "family": "silicate, aluminate and oxynitride glasses", "design": {"Al": 42, "Mg": 0, "Sr": 0, "La": 0, "Y": 15, "Sc": 0, "Ta": 0, "Ti": 7, "nitrogen": 31}, "nominal_atomic_percent": {"Al": 16.9, "Si": 14.49, "Y": 6.04, "Ti": 2.82, "O": 41.23, "N": 18.52}, "method": "One small cell of this glass, which a learned potential quenched from the melt. r²SCAN in the DFT code relaxed the atoms without spin, in a cell whose volume the potential had set, and HSE06 was run on the result. A gap lies between a cell's highest filled and lowest empty levels at Γ, so tail and defect states count. The formation energy is from the elements' crystals and O₂ and N₂ molecules, with no correction. The quench is many orders of magnitude faster than any real melt's, and the glass has no hydrogen or pores, so a deposited film may be denser or lighter. This composition may crystallise, unmix or lose nitrogen when it is really melted.", "check_against_measurements": "None of these values has been checked against measurements.", "atoms_in_the_cell": {"Al": 14, "N": 15, "O": 34, "Si": 12, "Ti": 2, "Y": 5}, "shows_crystalline_order": false, "formation_energy_ev_per_atom": -2.532, "r2scan_gap_ev": 1.885, "hse06_gap_ev": 3.078, "relaxation": {"converged": true, "steps": 7, "energy_change_ev": -0.144, "largest_force_left_ev_per_angstrom": 0.06}, "structure_from_the_learned_potential": {"cubic_cell_side_angstrom": 10.029, "positions_angstrom": {"Al": [[9.907, 3.48, 2.803], [0.286, 3.608, 0.093], [3.761, 5.202, 7.26], [9.761, 6.179, 0.313], [8.55, 6.566, 3.832], [5.374, 2.463, 4.316], [4.916, 0.005, 0.735], [3.359, 9.832, 7.951], [6.018, 2.223, 8.984], [9.328, 8.829, 1.933], [9.707, 1.329, 5.039], [7.667, 1.554, 2.607], [0.655, 8.599, 4.824], [8.51, 0.257, 7.592]], "N": [[5.636, 1.715, 0.778], [3.721, 4.977, 9.11], [0.046, 7.637, 6.414], [6.885, 0.895, 8.125], [1.44, 3.125, 8.752], [2.341, 6.167, 6.546], [9.076, 4.778, 3.912], [3.783, 6.758, 1.317], [0.863, 6.743, 9.09], [6.079, 8.847, 9.946], [8.586, 7.382, 1.037], [2.453, 1.109, 7.022], [6.362, 6.106, 9.951], [7.635, 8.593, 7.541], [4.268, 2.442, 8.369]], "O": [[4.928, 4.428, 1.451], [2.332, 8.447, 7.927], [0.734, 4.94, 1.32], [0.26, 2.447, 6.312], [6.315, 3.901, 4.667], [4.153, 2.637, 3.067], [6.761, 3.746, 8.62], [3.097, 2.865, 0.835], [2.403, 8.229, 4.646], [1.479, 3.242, 3.591], [8.504, 0.389, 5.821], [5.239, 5.859, 6.596], [3.47, 9.938, 9.714], [5.399, 8.111, 4.642], [6.166, 7.889, 2.175], [4.957, 9.267, 7.401], [9.512, 8.014, 3.583], [8.147, 5.931, 7.754], [7.716, 6.936, 5.411], [6.422, 1.169, 3.805], [7.402, 3.324, 2.274], [0.978, 9.262, 1.54], [4.785, 1.658, 5.738], [4.015, 6.132, 4.11], [8.867, 4.674, 9.798], [9.045, 2.118, 3.674], [6.904, 5.888, 3.316], [1.565, 5.879, 4.013], [3.218, 3.733, 6.269], [0.22, 2.425, 1.369], [0.862, 0.263, 4.347], [10.006, 0.777, 8.283], [3.929, 9.571, 2.222], [8.283, 0.139, 1.905]], "Si": [[4.662, 2.818, 1.518], [1.052, 1.816, 7.669], [4.725, 5.662, 0.321], [7.441, 4.329, 3.544], [1.311, 7.222, 7.553], [2.65, 6.678, 4.934], [7.447, 5.114, 9.002], [3.692, 2.243, 6.792], [3.107, 3.352, 9.227], [6.91, 7.583, 0.725], [8.44, 7.284, 6.878], [6.327, 9.32, 8.381]], "Ti": [[5.813, 6.343, 5.003], [4.505, 7.906, 2.807]], "Y": [[2.272, 8.138, 0.213], [6.302, 9.908, 5.595], [1.784, 1.092, 2.449], [0.974, 4.374, 5.504], [2.715, 4.829, 2.462]]}}, "structure_relaxed_by_dft": {"cubic_cell_side_angstrom": 10.029, "positions_angstrom": {"Al": [[9.897, 3.485, 2.818], [0.295, 3.606, 0.101], [3.747, 5.204, 7.269], [9.762, 6.171, 0.312], [8.546, 6.573, 3.827], [5.392, 2.479, 4.33], [4.909, 0.017, 0.716], [3.36, 9.816, 7.921], [6.02, 2.219, 8.959], [9.309, 8.833, 1.927], [9.693, 1.342, 5.044], [7.665, 1.557, 2.6], [0.634, 8.607, 4.832], [8.518, 0.247, 7.601]], "N": [[5.663, 1.711, 0.764], [3.711, 4.965, 9.122], [0.05, 7.626, 6.414], [6.879, 0.89, 8.083], [1.445, 3.102, 8.757], [2.337, 6.173, 6.544], [9.068, 4.786, 3.917], [3.81, 6.761, 1.326], [0.863, 6.75, 9.097], [6.087, 8.869, 9.948], [8.582, 7.381, 1.028], [2.444, 1.095, 6.984], [6.36, 6.113, 9.925], [7.659, 8.578, 7.575], [4.264, 2.432, 8.364]], "O": [[4.931, 4.431, 1.443], [2.319, 8.446, 7.929], [0.759, 4.945, 1.311], [0.254, 2.459, 6.319], [6.3, 3.938, 4.67], [4.186, 2.68, 3.064], [6.747, 3.75, 8.614], [3.106, 2.857, 0.844], [2.377, 8.223, 4.624], [1.466, 3.228, 3.606], [8.526, 0.356, 5.821], [5.229, 5.885, 6.614], [3.473, 9.951, 9.683], [5.41, 8.103, 4.655], [6.16, 7.892, 2.156], [4.967, 9.258, 7.398], [9.504, 8.019, 3.584], [8.172, 5.902, 7.753], [7.72, 6.922, 5.428], [6.429, 1.182, 3.817], [7.392, 3.337, 2.285], [0.966, 9.261, 1.554], [4.794, 1.67, 5.746], [4.026, 6.143, 4.126], [8.855, 4.665, 9.818], [9.029, 2.137, 3.686], [6.898, 5.902, 3.34], [1.588, 5.858, 4.019], [3.201, 3.737, 6.271], [0.194, 2.431, 1.377], [0.85, 0.273, 4.341], [10.021, 0.76, 8.287], [3.932, 9.55, 2.189], [8.266, 0.136, 1.913]], "Si": [[4.69, 2.813, 1.506], [1.052, 1.8, 7.66], [4.728, 5.658, 0.312], [7.431, 4.345, 3.546], [1.308, 7.219, 7.561], [2.652, 6.683, 4.933], [7.447, 5.1, 8.999], [3.683, 2.242, 6.792], [3.102, 3.331, 9.236], [6.915, 7.59, 0.69], [8.446, 7.273, 6.894], [6.338, 9.315, 8.369]], "Ti": [[5.837, 6.36, 5.037], [4.525, 7.894, 2.778]], "Y": [[2.279, 8.156, 0.203], [6.323, 9.918, 5.605], [1.746, 1.064, 2.438], [0.918, 4.409, 5.523], [2.736, 4.79, 2.497]]}}, "run_times": ["a learned potential's quench at 7 K/ps in LAMMPS, 4 melts to a run, 4 runs (400 atoms): 2,857 to 3,381 s each on 4 vCPUs (Intel Xeon).", "a learned potential's quench of 6 small cells in LAMMPS (82 atoms): 317 s on 4 vCPUs (AMD EPYC).", "r²SCAN relaxation, 6 runs (77 to 82 atoms): 22 to 135 s each on 16 vCPUs (AMD EPYC).", "r²SCAN single point, 6 runs (77 to 82 atoms): 9 to 19 s each on 16 vCPUs (AMD EPYC, Intel Xeon).", "HSE06 single point, 6 runs (77 to 82 atoms): 14 to 26 s each on 16 vCPUs (AMD EPYC, Intel Xeon)."]}